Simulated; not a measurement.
{"series": "Local modes of Mg_Si–C_i in 4H-SiC, by charge", "what_changes": "the charge", "about": "These values are gathered from the members' own records, and the series may have further members that aren't given here. A pair of members is compared in the methods that have both. The methods disagree on it if two put it in opposite orders, each by more than any stated margin, and it's otherwise too close to tell if one is within that margin. Signs are counted likewise. A percentage is null where the mean size is within the margin. Agreement between methods doesn't show that they're right.", "quantities": [{"quantity": "the harmonic wavenumber of the highest local vibrational mode of the defect's light atoms and their neighbours, in cm⁻¹", "methods_and_checks": ["Plane-wave PAW DFT in VASP, by finite displacements, in cells of 64 to 224 sites. Each method relaxes the defect itself, on one fixed lattice. A mode counts as local only outside the host's phonon bands, so a defect with none may still vibrate faster than one whose mode lies in a gap between them. Another method's value is for the mode that is highest in r²SCAN, though it may not be that method's own highest. It's r²SCAN's value times their ratio, which may be from a smaller cell or fewer k-points. A small v is a vacancy. For modes of heavier atoms, r²SCAN passed a check against 45 measured lines in semiconductors, with none in an oxide. It found no mode for one. Its harmonic values of the rest were 2.0% off on average and 9% at worst, and its changes between defects in one host were 8% off, with the right sign in 269 of the 270 that were over 3%. HSE06 was about 2% off, and PBEsol and RPBE 3 to 4% too low."], "members": [{"member": "-2", "note": "In r²SCAN it lies 69% above the host's phonon bands. The light atom with the largest share is C (49%), which is nearest to C at 1.33 Å and Si at 1.77 Å.", "r²SCAN": 1620.0, "HSE06": 1649.0, "PBEsol": 1575.0, "RPBE": 1574.0}, {"member": "-1", "note": "In r²SCAN it lies 92% above the host's phonon bands. The light atom with the largest share is C (50%), which is nearest to C at 1.28 Å and Si at 1.78 Å.", "r²SCAN": 1832.0, "HSE06": 1876.0, "PBEsol": 1767.0, "RPBE": 1771.0}, {"member": "0", "note": "In r²SCAN it lies 105% above the host's phonon bands. The light atom with the largest share is C (44%), which is nearest to C at 1.24 Å and Si at 1.88 Å. Its form may be metastable in r²SCAN.", "r²SCAN": 1959.0, "HSE06": 2041.0, "PBEsol": 1887.0, "RPBE": 1892.0}, {"member": "+1", "note": "In r²SCAN it lies 10% above the host's phonon bands. The light atom with the largest share is C (45%), which is nearest to C at 1.52 Å and C at 1.68 Å.", "r²SCAN": 1051.0, "HSE06": 1067.0, "PBEsol": 1043.0, "RPBE": 1038.0}], "agreement": {"margin": 10.0, "all methods": {"on_each_member's_sign": {"agree": 4, "disagree": 0}, "on_each_pair's_order": {"agree": 6, "disagree": 0}}, "HSE06 against r²SCAN": {"on_each_member's_sign": {"agree": 4, "disagree": 0}, "on_each_pair's_order": {"agree": 6, "disagree": 0}, "mean_difference": 42.8, "mean_absolute_difference_as_percent_of_the_mean_size": 2.6, "mean_absolute_difference_in_changes_between_members_as_percent_of_their_mean_size": 7.3}, "PBEsol against r²SCAN": {"on_each_member's_sign": {"agree": 4, "disagree": 0}, "on_each_pair's_order": {"agree": 6, "disagree": 0}, "mean_difference": -47.5, "mean_absolute_difference_as_percent_of_the_mean_size": 2.9, "mean_absolute_difference_in_changes_between_members_as_percent_of_their_mean_size": 7.2}, "RPBE against r²SCAN": {"on_each_member's_sign": {"agree": 4, "disagree": 0}, "on_each_pair's_order": {"agree": 6, "disagree": 0}, "mean_difference": -46.8, "mean_absolute_difference_as_percent_of_the_mean_size": 2.9, "mean_absolute_difference_in_changes_between_members_as_percent_of_their_mean_size": 6.0}}}]}